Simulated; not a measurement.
{"material": "amorphous Si₉₂Y₈ oxynitride with 10% N", "family": "silicate, aluminate and oxynitride glasses", "design": {"Al": 0, "Mg": 0, "Sr": 0, "La": 0, "Y": 8, "Sc": 0, "Ta": 0, "Ti": 0, "nitrogen": 10}, "nominal_atomic_percent": {"Si": 32.09, "Y": 2.79, "O": 58.6, "N": 6.51}, "method": "One small cell of this glass, which a learned potential quenched from the melt. r²SCAN in the DFT code relaxed the atoms without spin, in a cell whose volume the potential had set, and HSE06 was run on the result. A gap lies between a cell's highest filled and lowest empty levels at Γ, so tail and defect states count. The formation energy is from the elements' crystals and O₂ and N₂ molecules, with no correction. The quench is many orders of magnitude faster than any real melt's, and the glass has no hydrogen or pores, so a deposited film may be denser or lighter. This composition may crystallise, unmix or lose nitrogen when it is really melted.", "check_against_measurements": "None of these values has been checked against measurements.", "atoms_in_the_cell": {"N": 6, "O": 48, "Si": 27, "Y": 2}, "shows_crystalline_order": false, "formation_energy_ev_per_atom": -2.726, "r2scan_gap_ev": 4.121, "hse06_gap_ev": 5.035, "relaxation": {"converged": true, "steps": 9, "energy_change_ev": -0.12, "largest_force_left_ev_per_angstrom": 0.046}, "structure_from_the_learned_potential": {"cubic_cell_side_angstrom": 10.579, "positions_angstrom": {"N": [[3.413, 3.228, 0.91], [1.837, 0.825, 0.642], [9.95, 9.848, 2.242], [3.517, 5.479, 7.916], [8.346, 3.833, 10.201], [6.323, 4.651, 9.041]], "O": [[0.753, 3.766, 0.906], [2.643, 0.096, 3.149], [2.521, 5.258, 2.427], [7.047, 8.62, 6.894], [1.463, 8.232, 1.803], [0.94, 10.349, 8.945], [9.787, 4.912, 4.245], [5.514, 5.286, 6.553], [2.261, 7.837, 9.053], [2.242, 2.146, 9.152], [1.251, 8.888, 6.819], [8.824, 10.269, 10.351], [8.847, 5.14, 7.796], [4.865, 6.592, 2.891], [5.437, 7.248, 8.491], [4.955, 1.43, 7.599], [9.826, 6.954, 2.595], [3.365, 10.001, 8.078], [9.353, 1.773, 1.512], [7.089, 9.461, 4.391], [9.37, 9.108, 5.711], [0.264, 4.116, 6.39], [0.679, 2.615, 4.173], [6.288, 2.467, 5.57], [7.864, 2.711, 7.679], [10.265, 2.172, 9.861], [9.168, 4.351, 1.826], [7.532, 5.871, 3.258], [3.794, 3.282, 6.098], [0.827, 5.658, 8.448], [7.799, 0.497, 6.355], [9.942, 7.952, 0.233], [9.714, 8.613, 8.276], [4.33, 0.861, 10.165], [5.828, 9.831, 8.882], [4.767, 1.61, 2.576], [4.689, 4.06, 3.215], [7.612, 8.091, 9.517], [10.299, 6.777, 6.406], [6.774, 8.12, 2.088], [2.479, 5.617, 10.441], [6.463, 5.832, 0.879], [4.956, 9.742, 2.934], [3.378, 5.612, 4.942], [7.323, 0.087, 1.988], [4.306, 0.839, 5.108], [8.899, 2.642, 5.254], [6.098, 3.285, 1.056]], "Si": [[6.802, 4.425, 0.128], [7.919, 4.053, 8.568], [6.498, 8.441, 8.414], [10.238, 3.542, 4.974], [9.689, 3.242, 0.591], [1.948, 9.248, 8.239], [7.738, 2.099, 6.204], [4.624, 0.269, 8.644], [4.782, 3.077, 1.941], [6.604, 9.509, 2.862], [10.422, 8.259, 1.793], [5.28, 5.671, 8.149], [9.062, 8.756, 9.75], [10.356, 5.395, 7.253], [3.823, 5.426, 3.386], [7.821, 9.568, 5.824], [3.924, 4.896, 6.308], [4.822, 2.033, 6.1], [3.06, 1.859, 10.551], [8.834, 0.17, 1.35], [4.155, 0.49, 3.555], [0.962, 1.218, 9.731], [2.289, 6.154, 8.92], [10.289, 8.335, 6.789], [2.208, 4.494, 1.005], [6.412, 6.561, 2.321], [9.118, 5.518, 2.917]], "Y": [[2.963, 9.467, 1.302], [0.713, 1.114, 2.703]]}}, "structure_relaxed_by_dft": {"cubic_cell_side_angstrom": 10.579, "positions_angstrom": {"N": [[3.409, 3.24, 0.89], [1.81, 0.827, 0.705], [9.895, 9.81, 2.234], [3.537, 5.497, 7.908], [8.358, 3.836, 10.215], [6.34, 4.675, 9.051]], "O": [[0.743, 3.79, 0.858], [2.669, 0.054, 3.209], [2.521, 5.276, 2.409], [7.083, 8.646, 6.876], [1.468, 8.268, 1.762], [0.953, 10.313, 9.006], [9.792, 4.961, 4.27], [5.527, 5.26, 6.547], [2.234, 7.818, 9.022], [2.208, 2.109, 9.182], [1.244, 8.908, 6.806], [8.811, 10.272, 10.336], [8.854, 5.151, 7.818], [4.872, 6.582, 2.924], [5.452, 7.257, 8.423], [4.915, 1.448, 7.633], [9.862, 6.923, 2.543], [3.348, 9.976, 8.083], [9.378, 1.75, 1.544], [7.163, 9.478, 4.36], [9.405, 9.12, 5.678], [0.255, 4.109, 6.385], [0.66, 2.65, 4.13], [6.28, 2.494, 5.628], [7.886, 2.716, 7.697], [10.247, 2.136, 9.877], [9.155, 4.306, 1.867], [7.551, 5.897, 3.262], [3.785, 3.286, 6.107], [0.831, 5.617, 8.437], [7.827, 0.519, 6.333], [9.951, 7.952, 0.197], [9.705, 8.649, 8.249], [4.276, 0.816, 10.185], [5.814, 9.837, 8.857], [4.732, 1.605, 2.57], [4.689, 4.065, 3.192], [7.61, 8.097, 9.497], [10.304, 6.779, 6.414], [6.761, 8.121, 2.077], [2.485, 5.624, 10.432], [6.459, 5.821, 0.901], [4.99, 9.758, 2.985], [3.378, 5.592, 4.94], [7.297, 0.097, 1.944], [4.324, 0.855, 5.13], [8.89, 2.675, 5.237], [6.102, 3.265, 1.036]], "Si": [[6.817, 4.429, 0.139], [7.931, 4.058, 8.581], [6.513, 8.46, 8.384], [10.235, 3.568, 4.956], [9.687, 3.225, 0.615], [1.925, 9.236, 8.238], [7.75, 2.126, 6.21], [4.586, 0.26, 8.654], [4.774, 3.078, 1.921], [6.629, 9.521, 2.849], [10.415, 8.246, 1.757], [5.3, 5.674, 8.129], [9.062, 8.77, 9.729], [10.348, 5.388, 7.244], [3.813, 5.417, 3.383], [7.859, 9.587, 5.806], [3.933, 4.896, 6.307], [4.816, 2.048, 6.131], [3.026, 1.848, 10.574], [8.826, 0.174, 1.332], [4.171, 0.489, 3.583], [0.94, 1.184, 9.776], [2.278, 6.137, 8.907], [10.291, 8.341, 6.777], [2.189, 4.499, 0.993], [6.414, 6.558, 2.338], [9.128, 5.515, 2.917]], "Y": [[2.984, 9.496, 1.321], [0.689, 1.019, 2.791]]}}, "run_times": ["a learned potential's quench at 7 K/ps in LAMMPS, 4 melts to a run, 4 runs (399 to 401 atoms): 4,694 to 5,577 s each on 4 vCPUs (AMD EPYC).", "a learned potential's quench of 6 small cells in LAMMPS (80 atoms): 321 s on 4 vCPUs (AMD EPYC).", "r²SCAN relaxation, 6 runs (78 to 83 atoms): 35 to 125 s each on 16 vCPUs (AMD EPYC, Intel Xeon).", "r²SCAN single point, 6 runs (78 to 83 atoms): 6 to 9 s each on 16 vCPUs (AMD EPYC, Intel Xeon).", "HSE06 single point, 6 runs (78 to 83 atoms): 10 to 57 s each on 16 vCPUs (AMD EPYC, Intel Xeon)."]}